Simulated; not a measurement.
{"material": "Pnnm Pd₂B(110) on R3m InSe(0001)", "family": "metals on semiconductors and insulators", "design": {"substrate": "InSe R3m", "film": "Pd2B", "fit": 1}, "method": "One abrupt interface between two stoichiometric slabs in vacuum, at 0 K, with the film strained to the substrate. Indices are on the axes of each space group's standard setting. Each crystal was relaxed beforehand in r²SCAN+rVV10 in VASP. The learned potential PET-MAD ranked its faces and endings, and with D3 chose the arrangement, and but for magnetic metals and some other magnets set the film's thinning and inner displacements and each slab's far face, which DFT holds as they are. r²SCAN+rVV10 in our DFT code (PAW, 480 eV, dipole correction) relaxed up to 6 Å on each side of the interface, and the same atoms of each slab alone, for up to three pairs of endings. The values are those of the pair with the highest work of separation less the cost of its two cuts, which is the potential's less what the bare slabs gain in DFT. Band edges are those of the unstrained bulk crystals in HSE06, plus any spin–orbit shift from r²SCAN in VASP, lined up by the atoms' potentials in each slab's middle, and followed to the interface along any field there.", "check_against_measurements": {"summary": "The barriers were compared with published measurements on 249 pairs, whatever face was measured and with a pair's two barriers related by its measured gap, and were 0.45 eV off for electrons and 0.53 for holes (root mean square), with the largest misses on wide gaps. Their differences between two substrates under one metal beat predicting none, though for electrons only narrowly without the gaps of over 5 eV, but those between two metals on one substrate didn't: they were 0.44 eV off against 0.38, though 70% of those measured at 0.2 eV or more had the right sign. The works were compared with those of 62 pairs, mostly from liquid drops on ceramics or glass and then raised by 28% (the median by which the solid metals' calculated surface energies exceed their liquids' measured surface tensions), and were 0.76 J/m² too high on average, most of all on nitrides, SiC and diamond, and their differences were worse than predicting none (1.04 against 0.54 J/m²). The dipole is unchecked. Where two metals' barriers were calculated to differ by 0.65 eV or more, the measured difference was typically a third of that, so a ranking of metals is the calculation's, and may not hold in real contacts. The 25 electron barriers that were calculated at 0.6 eV or less, with 1.5 eV or more for holes, were 0.5 eV too low on average. About a fifth of the library was added after this comparison: most of its magnets, ordered alloys and semimetals, every crystal of over 24 atoms, and those with Pr, Nd or a noble gas. Eleven electron barriers with those metals, seven of them Cr's, were then 0.77 eV off, or 0.43 without Cr on BN, which was 2.2 eV too low. Three more were stopped unfinished.", "properties": {"electron barrier": {"bar": "missed, with an error in a change of substrate of 0.63 eV, against a bar of 0.40 and 1.31 for predicting no change", "least_change_taken_as_resolved": "0.65 eV"}, "hole barrier": {"bar": "missed, with an error in a change of substrate of 0.80 eV, against a bar of 0.40 and 1.71 for predicting no change", "least_change_taken_as_resolved": "0.8 eV"}}, "failed": {"a barrier's change between two metals on one substrate": "an error of 0.44 eV, against a bar of 0.40 and 0.38 for predicting no change", "work of separation": "an error in a change of 1.04 J/m², against a bar of 0.45 and 0.54 for predicting no change"}}, "known_limit": "Against measurements of liquid metals on crystals with a gap, this method's works of separation did worse than predicting no change. They are those of ideal, clean faces, and can be many times the measured ones, above all on diamond, SiC and nitrides. Our DFT code often warns that a k-mesh, which is shifted off Γ, lacks the crystal's symmetry. For 107 bulk crystals with that warning, the HSE06 gaps were within 0.1 eV of VASP's. Its effect on the slabs is untested.", "warnings": ["Nothing tests how far the two crystals would react in time, or whether this interface could be grown. Other faces, endings or oxygen contents can give very different values."], "caution": "Some of these results are doubtful; see the notes after them.", "substrate": {"formula": "InSe", "space_group": "R3m", "lattice_lengths_A": [4.022, 4.022, 25.297], "face": "(0001)", "cells_in_the_ending": 1, "outer_planes_before_relaxing": "Se, In at 1.3 Å", "on_the_relaxed_bare_face": "each element's outermost atom lies at a depth of 0.0 Å for Se and 1.3 Å for In", "hse06_gap_eV": 1.12, "r2scan_rvv10_gap_without_spin_orbit_coupling_eV": 0.8, "spin_orbit_coupling_included": true, "bare_ionisation_energy_eV": 5.68, "bare_electron_affinity_eV": 4.55}, "film": {"formula": "Pd2B", "space_group": "Pnnm", "lattice_lengths_A": [4.702, 5.133, 3.137], "face": "(110)", "cells_in_the_ending": 1, "outer_planes_before_relaxing": "Pd, Pd at 1.1 Å, B₂ at 1.4 Å, Pd at 1.7 Å", "on_the_relaxed_bare_face": "each element's outermost atom lies at a depth of 0.0 Å for Pd and 1.3 Å for B", "note": "The lattice lengths are the unstrained crystal's, and the bare levels the strained film's.", "bare_work_function_eV": 4.38}, "fit": "4 cells of Pd₂B(110) on 6 of InSe(0001), with [1-10] along [10-10], in 84.1 Å² and 168 atoms; the film is strained by +0.1% and −3.8% in the plane and +2.1% along its normal", "values": {"electron_barrier_eV": -0.15, "hole_barrier_eV": 1.27, "work_of_separation_J_per_m2": 0.77, "shortest_distance_across_A": 2.56, "interface_dipole_eV": -0.03}, "standard_errors": {"electron_barrier_eV": 0.2, "hole_barrier_eV": 0.2, "interface_dipole_eV": 0.2}, "definitions": {"electron_barrier_eV": "The substrate's conduction edge less the Fermi level.", "hole_barrier_eV": "The Fermi level less the substrate's valence edge.", "work_of_separation_J_per_m2": "The energy to part the interface into two relaxed slabs, with the film still strained.", "shortest_distance_across_A": "The shortest distance between an atom of the substrate and one of the film.", "interface_dipole_eV": "How far joining raises the film's levels against the substrate's, from where a common vacuum level puts them.", "standard_errors": "Rough allowances for tied endings, a field in a slab, charge in r²SCAN's bands or a semimetal's gap on the k-mesh. They aren't statistical, and leave out the method's own error."}, "search": ["the learned potential PET-MAD, with D3's dispersion, relaxed 32 placings, and has a work of separation of 0.84 J/m² for this one", "InSe ends, before relaxing and in one cell of its face, in Se, In at 1.3 Å", "Pd₂B ends, before relaxing and in one cell of its face, in Pd, Pd at 1.1 Å, B₂ at 1.4 Å, Pd at 1.7 Å"], "other_endings": [], "bonding": "shortest distance across 2.56 Å (Pd–Se, the film's atom first); contacts within 1.17 times their covalent radii and 0.7 Å of both atoms' shortest: Pd–Se 8.3 per nm² at 2.56–2.92 Å", "structure": {"cell_A": [[0.0, 6.966, 0.0], [-12.066, 0.0, 0.0], [0.0, 0.0, 51.2]], "symbols": "Se In In Se Se In In Se Se In In Se Se In In Se Se In In Se Se In In Se Se In In Se Se In In Se Se In In Se Se In In Se Se In In Se Se In In Se Se In In Se Se In In Se Se In In Se Se In In Se Se In In Se Se In In Se Pd Pd B B Pd Pd Pd Pd B B Pd Pd Pd Pd B B Pd Pd Pd Pd B B Pd Pd Pd Pd B B Pd Pd Pd Pd B B Pd Pd Pd Pd B B Pd Pd Pd Pd B B Pd Pd Pd Pd B B Pd Pd Pd Pd B B Pd Pd Pd Pd B B Pd Pd Pd Pd B B Pd Pd Pd Pd B B Pd Pd Pd Pd B B Pd Pd Pd Pd B B Pd Pd Pd Pd B B Pd Pd", "substrate_atoms": 72, "positions_from_the_learned_potential_A": [[-6.03, 3.49, 6.85], [-8.04, 2.33, 8.12], [-8.04, 2.32, 10.92], [-4.02, 0.0, 12.19], [-8.04, 2.32, 15.29], [-6.03, 1.16, 16.56], [-6.03, 1.16, 19.35], [-8.04, 2.32, 20.62], [-6.03, 1.16, 23.73], [-8.05, 6.96, 24.96], [-10.04, 3.52, 27.84], [-6.03, 1.16, 29.03], [-8.04, 0.01, 6.85], [-10.05, 5.81, 8.12], [-10.06, 5.81, 10.92], [-6.03, 3.48, 12.19], [-10.06, 5.81, 15.29], [-8.04, 4.64, 16.56], [-8.04, 4.64, 19.35], [-10.06, 5.81, 20.62], [-8.04, 4.64, 23.73], [-10.06, 3.48, 25.0], [-12.03, 6.96, 27.73], [-8.02, 4.69, 29.16], [-2.01, 3.49, 6.85], [-4.02, 2.33, 8.12], [-4.02, 2.32, 10.92], [-0.0, 0.0, 12.19], [-4.02, 2.32, 15.29], [-2.01, 1.16, 16.56], [-2.01, 1.16, 19.35], [-4.02, 2.32, 20.62], [-2.01, 1.16, 23.73], [-4.02, 6.96, 24.97], [-6.0, 3.56, 27.81], [-1.98, 1.16, 29.03], [-4.02, 0.01, 6.85], [-6.03, 5.81, 8.12], [-6.03, 5.81, 10.92], [-2.01, 3.48, 12.19], [-6.03, 5.81, 15.29], [-4.02, 4.64, 16.56], [-4.02, 4.64, 19.35], [-6.03, 5.81, 20.62], [-4.02, 4.64, 23.73], [-6.03, 3.49, 24.99], [-8.04, 6.96, 27.73], [-4.0, 4.67, 29.18], [-10.05, 3.49, 6.85], [-12.06, 2.33, 8.12], [-0.0, 2.32, 10.92], [-8.04, 0.0, 12.19], [-0.0, 2.32, 15.29], [-10.06, 1.16, 16.56], [-10.06, 1.16, 19.35], [0.0, 2.32, 20.62], [-10.06, 1.16, 23.73], [-12.06, 6.96, 24.96], [-2.0, 3.56, 27.81], [-10.03, 1.14, 29.11], [-12.06, 0.01, 6.85], [-2.01, 5.81, 8.12], [-2.01, 5.81, 10.92], [-10.06, 3.48, 12.19], [-2.01, 5.81, 15.29], [-12.07, 4.64, 16.56], [0.0, 4.64, 19.35], [-2.01, 5.81, 20.62], [-0.0, 4.64, 23.73], [-2.01, 3.49, 24.99], [-4.0, 6.95, 27.76], [-12.05, 4.69, 29.17], [-5.47, 3.56, 44.35], [-6.98, 5.88, 43.41], [-5.47, 0.29, 43.11], [-6.98, 3.76, 43.02], [-6.98, 1.63, 42.72], [-5.47, 4.01, 41.57], [-5.47, 6.77, 40.95], [-6.98, 2.12, 39.88], [-5.47, 3.51, 39.51], [-6.98, 0.02, 39.52], [-6.98, 4.9, 39.17], [-5.47, 0.24, 38.08], [-5.47, 2.99, 37.42], [-6.98, 5.33, 36.38], [-5.47, 6.71, 35.99], [-6.97, 3.24, 36.0], [-6.97, 1.14, 35.64], [-5.47, 3.49, 34.56], [-5.47, 6.22, 33.92], [-6.99, 1.64, 32.82], [-5.47, 2.98, 32.44], [-6.99, 6.47, 32.5], [-6.98, 4.33, 32.09], [-5.48, 6.78, 31.16], [-8.49, 3.56, 44.35], [-10.0, 5.88, 43.41], [-8.49, 0.29, 43.11], [-9.99, 3.76, 43.02], [-9.99, 1.63, 42.72], [-8.48, 4.01, 41.57], [-8.49, 6.77, 40.95], [-10.0, 2.12, 39.88], [-8.49, 3.51, 39.51], [-10.0, 0.02, 39.52], [-10.0, 4.9, 39.17], [-8.49, 0.24, 38.08], [-8.49, 2.99, 37.42], [-9.99, 5.34, 36.38], [-8.49, 6.72, 36.0], [-10.0, 3.24, 36.0], [-10.0, 1.14, 35.63], [-8.49, 3.49, 34.58], [-8.49, 6.22, 33.93], [-9.99, 1.62, 32.79], [-8.49, 2.98, 32.48], [-10.0, 6.47, 32.5], [-10.0, 4.33, 32.14], [-8.49, 6.67, 31.11], [-11.5, 3.56, 44.35], [-0.95, 5.88, 43.41], [-11.51, 0.29, 43.11], [-0.94, 3.76, 43.02], [-0.95, 1.63, 42.72], [-11.5, 4.01, 41.57], [-11.5, 6.77, 40.95], [-0.95, 2.12, 39.88], [-11.5, 3.51, 39.51], [-0.95, 0.02, 39.52], [-0.95, 4.9, 39.17], [-11.5, 0.24, 38.08], [-11.5, 2.99, 37.42], [-0.95, 5.33, 36.38], [-11.5, 6.72, 36.0], [-0.95, 3.24, 36.0], [-0.95, 1.14, 35.63], [-11.51, 3.5, 34.58], [-11.5, 6.23, 33.93], [-0.94, 1.64, 32.81], [-11.5, 2.97, 32.48], [-0.94, 6.47, 32.5], [-0.94, 4.34, 32.09], [-11.5, 6.7, 31.11], [-2.45, 3.56, 44.35], [-3.96, 5.88, 43.41], [-2.46, 0.29, 43.11], [-3.96, 3.76, 43.02], [-3.96, 1.63, 42.72], [-2.45, 4.01, 41.57], [-2.45, 6.77, 40.95], [-3.96, 2.12, 39.88], [-2.46, 3.51, 39.51], [-3.96, 0.02, 39.52], [-3.96, 4.9, 39.17], [-2.45, 0.24, 38.08], [-2.45, 2.99, 37.42], [-3.96, 5.33, 36.38], [-2.46, 6.71, 35.99], [-3.96, 3.24, 35.99], [-3.96, 1.14, 35.63], [-2.46, 3.49, 34.56], [-2.45, 6.21, 33.92], [-3.96, 1.65, 32.82], [-2.45, 2.99, 32.43], [-3.96, 6.48, 32.51], [-3.97, 4.34, 32.02], [-2.45, 6.74, 31.16]], "relaxed_positions_A": [[-6.03, 3.49, 6.85], [-8.04, 2.33, 8.12], [-8.04, 2.32, 10.92], [-4.02, 0.0, 12.19], [-8.04, 2.32, 15.29], [-6.03, 1.16, 16.56], [-6.03, 1.16, 19.35], [-8.04, 2.32, 20.62], [-6.03, 1.16, 23.73], [-8.05, 6.96, 24.96], [-10.05, 3.48, 27.86], [-6.02, 1.1, 28.99], [-8.04, 0.01, 6.85], [-10.05, 5.81, 8.12], [-10.06, 5.81, 10.92], [-6.03, 3.48, 12.19], [-10.06, 5.81, 15.29], [-8.04, 4.64, 16.56], [-8.04, 4.64, 19.35], [-10.06, 5.81, 20.62], [-8.04, 4.64, 23.73], [-10.05, 3.48, 25.02], [-12.04, 6.9, 27.74], [-8.03, 4.65, 29.17], [-2.01, 3.49, 6.85], [-4.02, 2.33, 8.12], [-4.02, 2.32, 10.92], [0.0, 0.0, 12.19], [-4.02, 2.32, 15.29], [-2.01, 1.16, 16.56], [-2.01, 1.16, 19.35], [-4.02, 2.32, 20.62], [-2.01, 1.16, 23.73], [-4.02, 6.96, 24.95], [-6.0, 3.53, 27.82], [-2.0, 1.1, 28.99], [-4.02, 0.01, 6.85], [-6.03, 5.81, 8.12], [-6.03, 5.81, 10.92], [-2.01, 3.48, 12.19], [-6.03, 5.81, 15.29], [-4.02, 4.64, 16.56], [-4.02, 4.64, 19.35], [-6.03, 5.81, 20.62], [-4.02, 4.64, 23.73], [-6.03, 3.49, 25.01], [-8.05, 6.9, 27.74], [-4.01, 4.66, 29.18], [-10.05, 3.49, 6.85], [-12.06, 2.33, 8.12], [0.0, 2.32, 10.92], [-8.04, 0.0, 12.19], [0.0, 2.32, 15.29], [-10.06, 1.16, 16.56], [-10.06, 1.16, 19.35], [0.0, 2.32, 20.62], [-10.06, 1.16, 23.73], [-12.06, 6.96, 24.96], [-2.02, 3.53, 27.82], [-10.05, 1.08, 29.12], [-12.06, 0.01, 6.85], [-2.01, 5.81, 8.12], [-2.01, 5.81, 10.92], [-10.06, 3.48, 12.19], [-2.01, 5.81, 15.29], [-12.07, 4.64, 16.56], [0.0, 4.64, 19.35], [-2.01, 5.81, 20.62], [0.0, 4.64, 23.73], [-2.01, 3.49, 25.01], [-4.01, 6.91, 27.71], [-12.07, 4.65, 29.17], [-5.47, 3.53, 44.38], [-6.98, 5.86, 43.44], [-5.47, 0.27, 43.14], [-6.98, 3.73, 43.05], [-6.98, 1.61, 42.75], [-5.47, 3.98, 41.59], [-5.47, 6.74, 40.98], [-6.98, 2.09, 39.9], [-5.47, 3.48, 39.53], [-6.98, -0.01, 39.55], [-6.98, 4.87, 39.2], [-5.47, 0.21, 38.11], [-5.47, 2.96, 37.45], [-6.98, 5.32, 36.36], [-5.47, 6.72, 36.03], [-6.97, 3.23, 36.03], [-6.97, 1.15, 35.68], [-5.47, 3.5, 34.58], [-5.47, 6.28, 33.94], [-7.0, 1.7, 32.82], [-5.47, 3.05, 32.48], [-6.99, 6.55, 32.54], [-6.98, 4.43, 32.17], [-5.47, 6.86, 31.19], [-8.49, 3.53, 44.38], [-10.0, 5.86, 43.44], [-8.49, 0.27, 43.14], [-9.99, 3.73, 43.05], [-10.0, 1.61, 42.75], [-8.49, 3.98, 41.59], [-8.49, 6.74, 40.98], [-10.0, 2.09, 39.9], [-8.49, 3.48, 39.53], [-10.0, -0.01, 39.55], [-10.0, 4.87, 39.2], [-8.49, 0.21, 38.11], [-8.49, 2.96, 37.45], [-10.0, 5.32, 36.37], [-8.49, 6.73, 36.04], [-10.0, 3.24, 36.04], [-10.0, 1.16, 35.67], [-8.49, 3.5, 34.61], [-8.49, 6.31, 33.95], [-10.0, 1.68, 32.8], [-8.49, 3.06, 32.52], [-10.0, 6.55, 32.53], [-10.0, 4.43, 32.25], [-8.49, 6.72, 31.12], [-11.5, 3.53, 44.38], [-0.95, 5.86, 43.44], [-11.51, 0.27, 43.14], [-0.94, 3.73, 43.05], [-0.95, 1.61, 42.75], [-11.5, 3.98, 41.59], [-11.51, 6.74, 40.98], [-0.95, 2.09, 39.9], [-11.51, 3.48, 39.53], [-0.95, -0.01, 39.55], [-0.95, 4.87, 39.2], [-11.5, 0.21, 38.11], [-11.5, 2.96, 37.45], [-0.95, 5.32, 36.36], [-11.51, 6.73, 36.04], [-0.95, 3.23, 36.03], [-0.95, 1.15, 35.68], [-11.51, 3.5, 34.61], [-11.5, 6.3, 33.95], [-0.93, 1.7, 32.82], [-11.5, 3.06, 32.51], [-0.93, 6.55, 32.54], [-0.95, 4.43, 32.16], [-11.5, 6.74, 31.13], [-2.45, 3.53, 44.38], [-3.97, 5.86, 43.44], [-2.46, 0.27, 43.14], [-3.96, 3.73, 43.05], [-3.96, 1.61, 42.75], [-2.45, 3.98, 41.59], [-2.46, 6.74, 40.98], [-3.96, 2.09, 39.9], [-2.46, 3.48, 39.53], [-3.96, -0.01, 39.55], [-3.96, 4.87, 39.2], [-2.46, 0.21, 38.11], [-2.46, 2.96, 37.45], [-3.96, 5.31, 36.36], [-2.46, 6.72, 36.03], [-3.96, 3.23, 36.02], [-3.96, 1.15, 35.67], [-2.46, 3.5, 34.58], [-2.45, 6.28, 33.94], [-3.96, 1.72, 32.85], [-2.46, 3.05, 32.47], [-3.96, 6.54, 32.55], [-3.96, 4.43, 32.07], [-2.45, 6.86, 31.2]], "largest_force_eV_per_A": 0.026}, "notes_on_the_results": {"warnings": ["The Fermi level has reached r²SCAN's own conduction band, whose carriers hold it back, so the barriers are less sure. The edges are read just behind the relaxed atoms.", "A negative barrier's size isn't reliable, since the edges were corrected after the charge had settled, and the k-mesh misses the band's extremum. It means that there is little or no barrier, and that the other is about the gap."]}, "run_times": ["structure search with the learned potential PET-MAD and D3 (168 atoms): 202 s on 16 vCPUs (AMD EPYC).", "r²SCAN+rVV10 potentials and edges of a bulk crystal in our DFT code (4 atoms): 8 s on 16 vCPUs (Intel Xeon).", "HSE06 band edges of a bulk crystal in our DFT code (4 atoms): 13 s on 16 vCPUs (AMD EPYC).", "r²SCAN+rVV10 relaxation of a slab in our DFT code, 3 runs (72 to 168 atoms): 79 to 801 s each on 16 vCPUs (Intel Xeon).", "r²SCAN+rVV10 single point of a slab in our DFT code (168 atoms): 471 s on 60 vCPUs (AMD EPYC).", "r²SCAN+rVV10 single point of a slab in our DFT code, 2 runs (72 to 96 atoms): 232 to 384 s each on 16 vCPUs (Intel Xeon)."]}